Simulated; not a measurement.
{"series": "Ordered monolayers: R = 11-hydroxyundecyl; bare AlN(10-10); 4.32 molecules per nm²", "what_changes": "the head", "about": "These values are gathered from the members' own records, and the series may have further members that aren't given here. A pair of members is compared in the methods that have both. The methods disagree on it if two put it in opposite orders, each by more than any stated margin, and it's otherwise too close to tell if one is within that margin. Signs are counted likewise. A percentage is null where the mean size is within the margin. Agreement between methods doesn't show that they're right.", "quantities": [{"quantity": "the energy of the equation, per molecule, in eV", "methods_and_checks": ["Plane-wave PAW DFT in VASP 6.6.1, at 0 K with no vibrations. rev-vdW-DF2 relaxed the structures, and r²SCAN+rVV10, optB88-vdW and BEEF-vdW are single points on those. These calculations missed our marks against measured monolayers, as their changes of work function are off by 69 to 87%, mostly too negative, and their energies are unchecked. A second, harder search of 55 random layers found a packing over 0.1 eV lower for 3 of them, by up to 0.3 eV (16%). It moved their changes of work function, which depend strongly on the packing, by about 0.14 eV (12%) on average, and by up to 1.6 eV."], "members": [{"member": "R–COOH → RCOO* + H*", "rev-vdW-DF2": -4.99, "r²SCAN+rVV10": -5.24, "optB88-vdW": -5.51, "BEEF-vdW": -4.55}, {"member": "R–PO(OH)₂ → RPO₃H* + H*", "note": "Protons moved as it relaxed. In each cell the molecules have given 4 to the face, where by the equation they give 2. The values are of the relaxed structure. The molecules have pulled 1 Al a cell out of the face, so they may go on to etch it.", "rev-vdW-DF2": -6.46, "r²SCAN+rVV10": -6.87, "optB88-vdW": -7.1, "BEEF-vdW": -6.01}, {"member": "R–SH → RS* + H*", "rev-vdW-DF2": -3.92, "r²SCAN+rVV10": -4.1, "optB88-vdW": -4.36, "BEEF-vdW": -3.49}], "agreement": {"margin": 0.1, "all methods": {"on_each_member's_sign": {"agree": 3, "disagree": 0}, "on_each_pair's_order": {"agree": 3, "disagree": 0}}, "r²SCAN+rVV10 against rev-vdW-DF2": {"on_each_member's_sign": {"agree": 3, "disagree": 0}, "on_each_pair's_order": {"agree": 3, "disagree": 0}, "mean_difference": -0.28, "mean_absolute_difference_as_percent_of_the_mean_size": 5.5, "mean_absolute_difference_in_changes_between_members_as_percent_of_their_mean_size": 9.1}, "optB88-vdW against rev-vdW-DF2": {"on_each_member's_sign": {"agree": 3, "disagree": 0}, "on_each_pair's_order": {"agree": 3, "disagree": 0}, "mean_difference": -0.533, "mean_absolute_difference_as_percent_of_the_mean_size": 10.4, "mean_absolute_difference_in_changes_between_members_as_percent_of_their_mean_size": 7.9}, "BEEF-vdW against rev-vdW-DF2": {"on_each_member's_sign": {"agree": 3, "disagree": 0}, "on_each_pair's_order": {"agree": 3, "disagree": 0}, "mean_difference": 0.44, "mean_absolute_difference_as_percent_of_the_mean_size": 8.6, "mean_absolute_difference_in_changes_between_members_as_percent_of_their_mean_size": 0.8}}}, {"quantity": "the change of work function, in eV", "methods_and_checks": ["Plane-wave PAW DFT in VASP 6.6.1, at 0 K with no vibrations. rev-vdW-DF2 relaxed the structures, and r²SCAN+rVV10, optB88-vdW and BEEF-vdW are single points on those. These calculations missed our marks against measured monolayers, as their changes of work function are off by 69 to 87%, mostly too negative, and their energies are unchecked. A second, harder search of 55 random layers found a packing over 0.1 eV lower for 3 of them, by up to 0.3 eV (16%). It moved their changes of work function, which depend strongly on the packing, by about 0.14 eV (12%) on average, and by up to 1.6 eV."], "members": [{"member": "R–COOH → RCOO* + H*", "rev-vdW-DF2": -0.47, "r²SCAN+rVV10": -0.46, "optB88-vdW": -0.46, "BEEF-vdW": -0.34}, {"member": "R–PO(OH)₂ → RPO₃H* + H*", "note": "Protons moved as it relaxed. In each cell the molecules have given 4 to the face, where by the equation they give 2. The values are of the relaxed structure. The molecules have pulled 1 Al a cell out of the face, so they may go on to etch it.", "rev-vdW-DF2": -0.04, "r²SCAN+rVV10": 0.06, "optB88-vdW": -0.02, "BEEF-vdW": 0.15}, {"member": "R–SH → RS* + H*", "rev-vdW-DF2": -0.38, "r²SCAN+rVV10": -0.33, "optB88-vdW": -0.36, "BEEF-vdW": -0.24}], "agreement": {"margin": 0.3, "all methods": {"on_each_member's_sign": {"agree": 1, "disagree": 0, "too_close_to_tell": 2}, "on_each_pair's_order": {"agree": 2, "disagree": 0, "too_close_to_tell": 1}}, "r²SCAN+rVV10 against rev-vdW-DF2": {"on_each_member's_sign": {"agree": 2, "disagree": 0, "too_close_to_tell": 1}, "on_each_pair's_order": {"agree": 2, "disagree": 0, "too_close_to_tell": 1}, "mean_difference": 0.0533, "mean_absolute_difference_as_percent_of_the_mean_size": null, "mean_absolute_difference_in_changes_between_members_as_percent_of_their_mean_size": null}, "optB88-vdW against rev-vdW-DF2": {"on_each_member's_sign": {"agree": 2, "disagree": 0, "too_close_to_tell": 1}, "on_each_pair's_order": {"agree": 2, "disagree": 0, "too_close_to_tell": 1}, "mean_difference": 0.0167, "mean_absolute_difference_as_percent_of_the_mean_size": null, "mean_absolute_difference_in_changes_between_members_as_percent_of_their_mean_size": null}, "BEEF-vdW against rev-vdW-DF2": {"on_each_member's_sign": {"agree": 1, "disagree": 0, "too_close_to_tell": 2}, "on_each_pair's_order": {"agree": 2, "disagree": 0, "too_close_to_tell": 1}, "mean_difference": 0.153, "mean_absolute_difference_as_percent_of_the_mean_size": null, "mean_absolute_difference_in_changes_between_members_as_percent_of_their_mean_size": null}}}]}